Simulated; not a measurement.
{"formula": "Ba4Pd3O9", "space_group": "P1", "property": "Bader charges", "method": {"name": "r²SCAN, with Bader's analysis of the density", "program": "our DFT code", "known_error": "In our tests on over 100 crystals, our DFT code's and VASP's mean charges of an element differed by 0.01 e in the median, and by about 0.3 e at most, in perchlorates, where our DFT code's match a calculation with all the electrons."}, "notes": ["Sites are numbered by element in the order of the structure's list, and are given only where an element's atoms differ by 0.05 e or more.", "A Bader charge is not an oxidation state: in a salt it's usually smaller, and in an alloy it also counts how the atoms share the space.", "Our own script averages the atoms' charges, and gives any maximum of the density on a bond between two like atoms of a non-metal or metalloid to those atoms.", "The remaining notes are on the crystal's structure and ground state.", "In our tests on compounds of Rh, Ir, Pd, Pt or Au with oxygen or a halogen, the gap in r²SCAN was typically 30 to 50% narrower than HSE06's, which may itself be too wide."], "values": {"mean_charges_e": {"Ba": 1.58, "Pd": 1.18, "O": -1.1}, "charges_of_unlike_sites_e": {"Pd1": 1.39, "Pd2": 1.4, "Pd3": 1.4, "Pd4": 1.39, "Pd5": 0.78, "Pd6": 1.38, "Pd7": 0.78, "Pd8": 1.38, "Pd9": 0.77, "O1": -1.08, "O2": -1.09, "O3": -1.13, "O4": -1.06, "O5": -1.05, "O6": -1.14, "O7": -1.1, "O8": -1.06, "O9": -1.04, "O10": -1.14, "O11": -1.07, "O12": -1.05, "O13": -1.16, "O14": -1.1, "O15": -1.06, "O16": -1.17, "O17": -1.09, "O18": -1.09, "O19": -1.06, "O20": -1.09, "O21": -1.17, "O22": -1.15, "O23": -1.09, "O24": -1.07, "O25": -1.08, "O26": -1.09, "O27": -1.18}, "mean_basin_volumes_Å3": {"Ba": 23.1, "Pd": 13.0, "O": 13.1}}, "structure": {"cell": {"a": 8.42, "b": 10.1, "c": 10.129, "alpha": 60.42, "beta": 89.91, "gamma": 90.02}, "sites": [["Ba", "1a", 0, 0, 0], ["Ba", "1a", 0.0024, 0.7085, 0.656], ["Ba", "1a", 0.0033, 0.3719, 0.352], ["Ba", "1a", 0.2506, 0.0367, 0.3351], ["Ba", "1a", 0.2516, 0.3686, 0.6623], ["Ba", "1a", 0.2522, 0.6948, 0.9997], ["Ba", "1a", 0.4971, 0.6736, 0.6674], ["Ba", "1a", 0.5036, 0.3839, 0.3174], ["Ba", "1a", 0.5032, 0.0257, 0.0258], ["Ba", "1a", 0.748, 0.0599, 0.3373], ["Ba", "1a", 0.7516, 0.3417, 0.6885], ["Ba", "1a", 0.7533, 0.6931, 0.9837], ["Pd", "1a", 0.091, 0.7015, 0.3257], ["Pd", "1a", 0.1709, 0.0427, 0.6572], ["Pd", "1a", 0.3326, 0.3664, 0.9917], ["Pd", "1a", 0.4129, 0.7027, 0.324], ["Pd", "1a", 0.5092, 0.9672, 0.7298], ["Pd", "1a", 0.6557, 0.3653, 0.9929], ["Pd", "1a", 0.7521, 0.7002, 0.4004], ["Pd", "1a", 0.8478, 0.04, 0.6605], ["Pd", "1a", 0.9942, 0.2952, 0.0667], ["O", "1a", 0.0078, 0.0437, 0.5076], ["O", "1a", 0.0092, 0.1821, 0.6785], ["O", "1a", 0.009, 0.8758, 0.8095], ["O", "1a", 0.1797, 0.2105, 1.0009], ["O", "1a", 0.1796, 0.3751, 0.1363], ["O", "1a", 0.219, 0.53, 0.8197], ["O", "1a", 0.2505, 0.706, 0.4791], ["O", "1a", 0.251, 0.8534, 0.1803], ["O", "1a", 0.2534, 0.5523, 0.3305], ["O", "1a", 0.2846, 0.2159, 0.4933], ["O", "1a", 0.3221, 0.0345, 0.8126], ["O", "1a", 0.3254, 0.8999, 0.6461], ["O", "1a", 0.493, 0.2123, 0.1595], ["O", "1a", 0.4947, 0.3476, 0.8508], ["O", "1a", 0.4955, 0.5161, 0.9893], ["O", "1a", 0.5278, 0.7051, 0.151], ["O", "1a", 0.5637, 0.5482, 0.4767], ["O", "1a", 0.5664, 0.8508, 0.3324], ["O", "1a", 0.6947, 0.8928, 0.6525], ["O", "1a", 0.6983, 0.0236, 0.823], ["O", "1a", 0.7283, 0.2161, 0.4991], ["O", "1a", 0.7745, 0.5282, 0.8195], ["O", "1a", 0.8064, 0.2036, 0.0078], ["O", "1a", 0.8074, 0.3747, 0.1397], ["O", "1a", 0.9362, 0.8528, 0.3271], ["O", "1a", 0.9414, 0.5515, 0.4845], ["O", "1a", 0.9762, 0.6915, 0.1585]], "relaxed_in": "r²SCAN", "starting_structure": "a guess, made by putting other elements into another crystal's structure, and relaxing or resizing it with learned potentials"}, "ground_state": {"method": "r²SCAN", "program": "our DFT code", "energy_above_hull_meV_per_atom": 0, "magnetic_order": "none"}, "run_times": {"this_property": ["Our DFT code, r²SCAN single point with Bader charges (48 atoms, 64 k-points): 2.6 min on 16 vCPUs (AMD EPYC)."]}}